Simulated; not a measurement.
{"capacitor": "A film of polar (Pca2₁) ZrO₂ (001), 8 cation planes thick, at the polar bulk's lattice, between Ti-ended TiN(111) electrodes, polarised upwards, with one O moved from the film's outermost layer into the electrode at the bottom face", "model": "It's a periodic stack at 0 K, which starts as one domain with abrupt, coherent interfaces, though the search may move their outermost anions. One slab of the electrode joins the film's top to the next image's bottom, which shorts the capacitor. The cell's area is 80.0 Å², each plane has 6 of the film's cations, and the electrodes are strained onto it. Unless a change is named, the film starts stoichiometric, with each face ending in half of a plane of O, one for each outermost cation. Polarisation is counted from the cubic fluorite's, with every O kept between its two planes of cations.", "method": "Plane-wave PAW DFT in VASP 6.6.1 at 520 eV, with 2 irreducible k-points, Gaussian smearing of 0.15 eV and no spin. For each face the learned potential PET-MAD proposed structures, from a basin-hopping search of the registry and the outermost atoms' places, at one orientation of the electrode. Where it found several low ones, they were ranked by three DFT steps each, in a film of 6 cation planes whose middle was held as in the bulk. The whole stack's atoms and its third cell vector were then relaxed in r²SCAN+rVV10, with PET-MAD proposing the steps. Every other method is a single point on that structure. In that relaxed stack PET-MAD tried 18 anions to take, 24 places for the atom and 99 starts in which it takes the site of one of the electrode's own non-metal atoms, which goes to the face. After three DFT steps its best starts had 0.08 eV, 0.70 eV and 0.00 eV over the one that was relaxed in r²SCAN+rVV10, as a neutral cell. The defect repeats every 80 Å² (1.3×10¹⁴ cm⁻²), with its nearest image 5.3 Å away. A defect can trade electrons with the electrodes, and a charged one is then a sheet of charge, which can cost more than a dilute one would. No atom enters or leaves the cell. Where atoms took each other's sites, the defect is given where it ended. The emptied site is carried with the cation planes beside it. The bands' shifts are those of the electrostatic potential at the cations. A barrier is the distance from the Fermi level to the film's band edge, extrapolated to its outermost cations along the straight line of the electrostatic potential at its middle's atoms, whose slope is the field. In a polar (001) fluorite that line is fitted with a tail from each face, which falls to 31% a plane, so its field is the one that the middle would have without the faces' distortions. r²SCAN+rVV10's edges are those of a crystal that repeats the film's middle, on a Γ-centred mesh and without spin–orbit coupling. A layer's offset is null where it lacks a fifth or more of the bulk's anions. The outermost layer has the O on both sides of the outermost cations.", "known_errors": "Against measurements of which electrode takes more oxygen from Hf₀.₅Zr₀.₅O₂, three of four pairs are in the right order, which just misses our mark. TiN rightly comes before RuO₂, Mo and Pt, but W wrongly comes after Pt, by 0.3 eV (9%). Faces of nearly the same energy can have very different barriers, and the search can miss a lower one. Between HfO₂, Hf₀.₅Zr₀.₅O₂ and ZrO₂ on one electrode, beyond the usual shift between those films, 30% of the barriers differed by over 0.25 eV (14% of their mean), and the worst by 2.5 eV, which can reverse the change on switching. So such a difference may come from the face that was found, and not from the film or electrode.", "numerical_checks": "The relaxation took 12 DFT points, and left a largest force of 0.008 eV/Å. A single point with spin ended with moments of up to 0.12 µB, on Zr, and an energy 0.008 eV a cell lower.", "doubts": ["Some of these results are doubtful; see the notes after them."], "the_film's_bulk": {"lattice": "stress-free", "atoms_in_its_cell": 12, "that_cell's_r²SCAN+rVV10_edges_A": [5.269, 5.059, 5.081], "angles_deg": [90.0, 90.0, 90.0], "gaps_eV": {"r²SCAN+rVV10": 4.39, "PBEsol": 3.83, "LDA": 3.79, "RPBE": 3.93, "TASK": 5.1, "HSE06": 5.53}, "the_polar_phase's_r²SCAN+rVV10_polarisation_across_the_film_uC_per_cm2": 54.3, "its_PBEsol_optical_permittivity": 5.43}, "the_electrodes": {"crystal": "rock-salt TiN", "face": "Ti-ended TiN(111)", "r²SCAN+rVV10_bulk_a_b_c_A": [4.222, 4.222, 4.222], "principal_strains_to_fit_the_film_percent": [1.9, 1.7], "atomic_planes": 7, "atoms_in_its_first_plane": {"Ti": 10}}, "an_exchange_of_atoms": "The moved O has taken the site of one of the electrode's N, which ended 3.6 Å from the emptied site, at a height of -1.4 Å. So the energy is that of this exchange, which can be several eV under that of a vacancy and an interstitial.", "energy_to_make_it_eV": {"r²SCAN+rVV10": 0.4, "PBEsol": 0.28, "LDA": 0.19, "RPBE": 0.36, "the_methods_agree_in_sign": "yes", "PBEsol_on_a_finer_k-mesh": 0.28, "r²SCAN+rVV10_with_spin": 0.49}, "without_the_defect": {"outcome": "It stays polar, with 85% of the bulk's polarisation across its middle.", "r²SCAN+rVV10_barriers_at_the_bottom_and_top_eV": {"for_electrons": [0.83, 0.26], "for_holes": [3.61, 4.18]}, "r²SCAN+rVV10_upward_field_MV_per_cm": -3.3}, "r²SCAN+rVV10_surroundings": {"the_emptied_site": {"height_above_the_bottom_cation_plane_A": 0.95, "its_nearest_atoms_before_A": "Zr 2.01; Zr 2.03; Zr 2.14; O 2.50; O 2.60; O 2.60; O 2.70; O 2.70", "and_after_A": "Zr 1.88; Zr 2.01; Zr 2.10; O 2.40; O 2.48; O 2.52; O 2.58; O 2.67"}, "the_moved_or_added_atom": {"height_above_the_bottom_cation_plane_A": -3.86, "its_nearest_atoms_A": "Ti 2.12; Ti 2.15; Ti 2.19; Ti 2.21; Ti 2.23; Ti 2.28; O 2.77; O 2.88", "Bader_charge_e": -1.46, "depth_past_the_electrode's_first_plane_of_metal_A": 1.1}, "electrons_that_the_electrode's_own_atoms_gain_at_the_bottom_and_top_by_Bader": [-0.81, 0.12], "cation_planes_from_the_bottom": {"height_A": [0.0, 2.48, 5.03, 7.58, 10.12, 12.67, 15.23, 17.56], "cations'_offset_above_their_layer's_anions_A": [null, 0.24, 0.25, 0.25, 0.25, 0.25, 0.23, null], "that_offset_in_the_bulk_A": [0.29, 0.29, 0.29, 0.29, 0.29, 0.29, 0.29, 0.29], "states_at_the_Fermi_level_per_eV_and_cation": [0.16, 0.021, 0.0031, 0.0011, 0.0041, 0.044, 0.1, 0.36], "cations'_mean_Bader_charge_e": [2.18, 2.62, 2.68, 2.68, 2.68, 2.67, 2.64, 1.9], "that_offset_without_the_defect_A": [null, 0.23, 0.25, 0.25, 0.25, 0.24, 0.23, null], "the_defect's_shift_of_the_bands_against_the_Fermi_level_eV": [0.04, 0.08, 0.03, 0.01, 0.01, 0.01, 0.01, 0.01]}}, "r²SCAN+rVV10_structure": {"formula": "O96Zr48Ti40N30", "cell_A": [[5.269, 0.0, 0.0], [0.0, 15.177, 0.0], [-1.276, -7.374, 30.002]], "only_these_atoms_are_printed": "those within 4.5 Å of the defect", "the_emptied_site_x_y_z_A": [3.61, 0.99, 0.95], "atoms_x_y_z_A": "Ti 5.03 5.97 -7.56; N 3.28 5.95 -6.31; N 3.27 2.89 -6.31; N 0.60 7.47 -6.30; N 3.22 8.99 -6.30; N 0.63 4.44 -6.30; Ti 1.59 5.96 -5.15; Ti 4.11 4.35 -5.12; Ti 4.06 7.54 -5.11; Ti 1.52 2.92 -5.08; Ti 1.47 8.96 -5.07; N 2.41 4.43 -3.96; N 5.03 2.89 -3.94; N 2.34 7.47 -3.90; N 4.96 8.98 -3.86; O 4.98 5.94 -3.86; Ti 0.72 4.34 -2.83; Ti 3.30 2.96 -2.81; Ti 3.18 8.98 -2.77; Ti 0.58 1.45 -2.77; Ti 0.62 7.51 -2.76; Ti 3.09 5.94 -2.76; Ti 3.25 15.03 -2.67; O 4.20 4.46 -1.65; O 1.54 2.98 -1.59; O 3.99 7.41 -1.58; O 1.41 5.90 -1.54; O 1.40 8.85 -1.44; N 4.12 13.58 -1.42; O 4.16 1.51 -1.41; Zr 5.11 15.13 -0.09; Zr 0.03 5.06 0.02; Zr 2.63 12.83 0.02; Zr 2.68 2.36 0.05; O 0.95 1.51 0.80; O 4.17 3.51 1.07; O 1.54 3.99 1.10; O 1.47 14.15 1.17; O 4.12 13.85 1.29; Zr 0.24 2.59 2.45; Zr 2.84 5.03 2.46; Zr 2.85 15.14 2.50; Zr 0.24 12.80 2.50; O 2.02 1.67 3.24; O 4.61 0.98 3.27; O 3.89 3.69 3.70; O 1.27 14.15 3.77; O 3.91 13.78 3.80"}, "notes_on_the_results": {"doubts": ["In the capacitor that it's compared with, in r²SCAN+rVV10 a band edge at a face is within 0.3 eV of the Fermi level or past it, so carriers may spill into the film and screen it more than they would with the true gap.", "In the capacitor that it's compared with, the top face's electron barrier hardly rises from PBEsol to r²SCAN+rVV10, though the gap does, so electrons in the film probably pin it, and its value with HSE06's edges may be too high.", "Atoms near the defect ended up to 7.9 Å from their sites, so the energy includes their moving, and it may be spread over several sites."]}, "run_times": ["r²SCAN+rVV10 relaxation of the film's bulk crystal in VASP (12 atoms): 608 s on 32 vCPUs (AMD EPYC).", "r²SCAN+rVV10, PBEsol, LDA, RPBE, TASK band edges of the film's bulk crystal in VASP (12 atoms): 92 s on 32 vCPUs (AMD EPYC).", "HSE06 band edges of the film's bulk crystal in VASP (12 atoms): 2,387 s on 32 vCPUs (AMD EPYC).", "r²SCAN+rVV10 Berry phases and PBEsol optical permittivity of the film's bulk crystal in VASP (12 atoms): 736 s on 32 vCPUs (AMD EPYC).", "r²SCAN+rVV10 relaxation of an electrode's bulk crystal in VASP (8 atoms): 752 s on 16 vCPUs (AMD EPYC).", "search for an interface's structure with the learned potential PET-MAD, 2 runs (142 atoms): 797 to 816 s each on 32 vCPUs (AMD EPYC).", "first relaxation of a capacitor with the learned potential PET-MAD, 8 runs (178 to 214 atoms): 14 to 28 s each on 8 vCPUs (AMD EPYC, Intel Xeon).", "r²SCAN+rVV10 relaxation of a capacitor in VASP, with steps from PET-MAD, 12 runs (178 to 214 atoms): 2,758 to 12,395 s each on 32 vCPUs (AMD EPYC, Intel Xeon).", "search for a defect's site with the learned potential PET-MAD, 2 runs (214 atoms): 371 to 725 s each on 32 vCPUs (AMD EPYC, Intel Xeon).", "r²SCAN+rVV10 single point of a capacitor in VASP, with Bader charges by critic2, 2 runs (214 atoms): 2,128 to 2,573 s each on 32 vCPUs (Intel Xeon).", "PBEsol, LDA, RPBE single points of a capacitor in VASP, 2 runs (214 atoms): 1,253 to 2,967 s each on 32 vCPUs (AMD EPYC).", "PBEsol single point of a capacitor in VASP, 2 runs (214 atoms): 2,152 to 3,545 s each on 32 vCPUs (AMD EPYC, Intel Xeon).", "r²SCAN+rVV10 single point of a capacitor with spin in VASP, 2 runs (214 atoms): 5,208 to 6,063 s each on 32 vCPUs (AMD EPYC, Intel Xeon).", "TASK single point of a capacitor in VASP (214 atoms): 2,896 s on 32 vCPUs (AMD EPYC).", "r²SCAN+rVV10 band edges and Berry phase of a crystal that repeats the film's middle in VASP (12 atoms): 106 s on 32 vCPUs (AMD EPYC)."]}